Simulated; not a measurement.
{"formula": "Rb3ScSb2", "space_group": "Ibam", "property": "orbital make-up of the electronic states", "method": {"name": "r²SCAN+rVV10, with Löwdin's projections of the states", "program": "our DFT code", "known_error": "In our tests on 61 crystals, our DFT code and VASP agreed within 0.05 eV on a centre and 1 point on a share nine times in ten, but another choice of orbitals often changes a share by 10 to 60% of itself, and typically moves a centre by 0.1 eV, or by 0.3 for an early metal's d and 0.7 for a metal's p."}, "notes": ["Our DFT code projects the states on free atoms' orbitals, made orthogonal by Löwdin's method, and our own script averages over energy, so counts and shares are approximate.", "A shell's centre is the mean energy of the middle 80% of its filled states, over all its element's atoms, and its marks are the means around their 10% and 90% points. Its count includes its share of the bonds, so a formally empty shell has one too.", "Energies are from the valence-band top, and states are counted down to −17 eV. A shell may have gaps between its marks, so its centre is a mean and needn't be a level. Weight in a distant band can pull a mark far out, and the centre too.", "The shares of the highest filled and the lowest empty state are means over any states that are degenerate with them. Those within 0.3 eV can differ, since a flatter band nearby can outweigh that state.", "The rest of the states lies in shells that aren't named, such as most elements' outer s, or in no orbital, as between the atoms. At the lowest empty state it is so large that the named shells are a poor description. Most metals' empty p shells aren't projected on, so their neighbours' counts and shares take in part of that weight.", "The d shell of Sc is wide enough to take in part of the neighbours' states, so its weight in the filled states can be too high.", "These states are calculated without spin–orbit coupling, which would split Rb 4p and Sb 5p.", "The remaining notes are on the crystal's structure and ground state.", "Without spin–orbit coupling, a narrow gap in r²SCAN+rVV10 of a compound of Sb, Te, Hg or Tl can be too wide as well as too narrow."], "structure": {"cell": {"a": 8.652, "b": 16.106, "c": 7.367}, "sites": [["Rb", "4a", 0, 0, 0.25], ["Rb", "8j", 0.2131, 0.318, 0], ["Sc", "4b", 0.5, 0, 0.25], ["Sb", "8j", 0.1855, 0.5957, 0]], "relaxed_in": "r²SCAN+rVV10", "starting_structure": "a guess, made by putting other elements into another crystal's structure, and relaxing or resizing it with learned potentials"}, "values": {"filled_shells": {"Rb 4p": {"electrons_per_atom": 6.0, "centre_eV": -12.19, "lower_mark_eV": -12.4, "upper_mark_eV": -12.0}, "Sc 3d": {"electrons_per_atom": 1.6, "centre_eV": -1.09, "lower_mark_eV": null, "upper_mark_eV": -0.6}, "Sb 5s": {"electrons_per_atom": 1.7, "centre_eV": -8.0, "lower_mark_eV": -8.3, "upper_mark_eV": -7.7}, "Sb 5p": {"electrons_per_atom": 4.5, "centre_eV": -1.11, "lower_mark_eV": -2.1, "upper_mark_eV": -0.5}}, "shares_within_0.3_eV_of_the_valence_band_top_percent": {"Sb 5p": 90, "Sc 3d": 3, "the rest": 6}, "shares_within_0.3_eV_of_the_conduction_band_bottom_percent": {"Sc 3d": 68, "Sb 5p": 3, "Sb 5s": 2, "the rest": 27}, "shares_of_the_highest_filled_state_percent": {"Sb 5p": 93, "Sc 3d": 1, "the rest": 6}, "shares_of_the_lowest_empty_state_percent": {"Sc 3d": 29, "Sb 5s": 14, "the rest": 57}}, "ground_state": {"method": "r²SCAN+rVV10", "program": "our DFT code", "energy_above_hull_meV_per_atom": 0, "magnetic_order": "none"}, "notes_on_the_results": {"notes": ["Part of Sc 3d lies far down, among the s bands, which pull its lower mark down to −4.6 eV, so that isn't given as a value.", "The highest energy at which Rb 4p holds most of the states is −11.91 eV, and the next band begins 3.35 eV above that."]}, "run_times": {"this_property": ["Our DFT code, r²SCAN+rVV10 single point with density of states (12 atoms, 4×4×4 k-mesh, 9×9×9 k-mesh for the density of states): 72 s on 16 vCPUs (Intel Xeon)."]}}